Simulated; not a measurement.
{"material": "F-43m AlAs(100) on P4/nmm NdOCl(001)", "family": "junctions of semiconductors and insulators", "design": {"substrate": "NdOCl", "film": "AlAs", "fit": 1}, "method": "One abrupt interface between two stoichiometric slabs in vacuum, at 0 K, with the film strained to the substrate. Indices are on the axes of each space group's standard setting. Each crystal was relaxed beforehand in r²SCAN+rVV10 in VASP. The learned potential PET-MAD ranked its faces and endings, and with D3 chose the arrangement, and but for magnetic metals and some other magnets set the film's thinning and inner displacements and each slab's far face, which DFT holds as they are. r²SCAN+rVV10 in our DFT code (PAW, 480 eV, dipole correction) relaxed up to 6 Å on each side of the interface, and the same atoms of each slab alone, for up to three pairs of endings. The values are those of the pair with the highest work of separation less the cost of its two cuts, which is the potential's less what the bare slabs gain in DFT. Band edges are those of the unstrained bulk crystals in HSE06, plus any spin–orbit shift from r²SCAN in VASP, lined up by the atoms' potentials in each slab's middle, and followed to the interface along any field there.", "check_against_measurements": {"summary": "The valence offsets were compared with published measurements on 103 pairs, whatever face was measured, and the conduction offsets on 40, many of them derived from measured gaps. They were 0.91 and 0.93 eV off (root mean square). Half of the valence offsets were within 0.38 eV, but 19 missed by over 1 eV, and the worst by 3.9 eV. Sorted afterwards, those with a face that is said to be made neutral by a partly filled plane, or with a warning of a field, did no better than predicting no change, and those with a gap of over 6 eV were about 1.2 eV off. The work and the dipole are unchecked. About a fifth of the library was added after this comparison: most of its magnets, ordered alloys and semimetals, every crystal of over 24 atoms, and those with Pr, Nd or a noble gas.", "properties": {"valence offset": {"bar": "missed, with a mean error in a change of 0.92 eV, against a bar of 0.35 and 1.76 for predicting no change", "least_change_taken_as_resolved": "0.95 eV"}, "conduction offset": {"bar": "missed, with a mean error in a change of 0.70 eV, against a bar of 0.35 and 1.42 for predicting no change", "least_change_taken_as_resolved": "0.95 eV"}}}, "known_limit": "Our DFT code often warns that a k-mesh, which is shifted off Γ, lacks the crystal's symmetry. For 107 bulk crystals with that warning, the HSE06 gaps were within 0.1 eV of VASP's. Its effect on the slabs is untested.", "warnings": ["The 4f electrons of Nd are held in the core, as for a trivalent atom, by pslibrary's PAW files with an added f projector that was set by agreement with VASP.", "In real NdOCl, 4f levels can lie inside this gap, which may then be narrower by half an eV or more, and neither code has them.", "Nothing tests how far the two crystals would react in time, or whether this interface could be grown. Other faces, endings or oxygen contents can give very different values."], "caution": "Some of these results are doubtful; see the notes after them.", "substrate": {"formula": "NdOCl", "space_group": "P4/nmm", "lattice_lengths_A": [4.031, 4.031, 6.765], "face": "(001)", "cells_in_the_ending": 1, "outer_planes_before_relaxing": "Cl, Nd at 1.3 Å, O₂ at 2.5 Å", "on_the_relaxed_bare_face": "each element's outermost atom lies at a depth of 0.0 Å for Cl, 1.4 Å for Nd and 2.6 Å for O", "hse06_gap_eV": 5.94, "r2scan_rvv10_gap_without_spin_orbit_coupling_eV": 5.06, "spin_orbit_coupling_included": true, "bare_ionisation_energy_eV": 8.0, "bare_electron_affinity_eV": 2.06}, "film": {"formula": "AlAs", "space_group": "F-43m", "lattice_lengths_A": [5.667, 5.667, 5.667], "face": "(100)", "cells_in_the_ending": 2, "outer_planes_before_relaxing": "Al, As₂ at 1.4 Å, Al₂ at 2.8 Å", "on_the_relaxed_bare_face": "each element's outermost atom lies at a depth of 0.0 Å for As and 0.1 Å for Al", "note": "The lattice lengths are the unstrained crystal's, and the bare levels the strained film's.", "hse06_gap_eV": 1.98, "r2scan_rvv10_gap_without_spin_orbit_coupling_eV": 1.76, "spin_orbit_coupling_included": true, "bare_ionisation_energy_eV": 5.79, "bare_electron_affinity_eV": 3.81}, "fit": "2 cells of AlAs(100) on 2 of NdOCl(001), with [001] along [110], in 32.5 Å² and 64 atoms; the film is strained by +0.6% and +0.6% in the plane and −0.6% along its normal", "values": {"valence_offset_eV": 3.2, "conduction_offset_eV": -0.76, "work_of_separation_J_per_m2": 0.7, "shortest_distance_across_A": 2.52, "interface_dipole_eV": 0.99, "alignment": "straddling (type I), with the lower conduction edge in AlAs and the higher valence edge in AlAs"}, "standard_errors": {}, "definitions": {"valence_offset_eV": "The film's valence edge less the substrate's.", "conduction_offset_eV": "The film's conduction edge less the substrate's.", "work_of_separation_J_per_m2": "The energy to part the interface into two relaxed slabs, with the film still strained.", "shortest_distance_across_A": "The shortest distance between an atom of the substrate and one of the film.", "interface_dipole_eV": "How far joining raises the film's levels against the substrate's, from where a common vacuum level puts them."}, "search": ["the learned potential PET-MAD, with D3's dispersion, relaxed 32 placings of 2 pairs of endings, and has a work of separation of 0.68 J/m² for this one", "NdOCl ends, before relaxing and in one cell of its face, in Cl, Nd at 1.3 Å, O₂ at 2.5 Å", "AlAs(100) is made neutral by a partly filled outer plane, and ends, before relaxing and in 2 cells of its face, in Al, As₂ at 1.4 Å, Al₂ at 2.8 Å", "the potential has no spin, and was given La in place of Nd"], "other_endings": ["in the same DFT with AlAs ending in As, Al₂ at 1.4 Å, As₂ at 2.8 Å, which ranks 0.81 J/m² behind: valence offset +1.07 eV, conduction offset −2.89 eV, dipole −0.27 eV and work of separation 0.19 J/m², with a bare ionisation energy of 6.67 eV for AlAs and As–Cl nearest across (its joined cell's furthest atom, of Al, moved 0.52 Å; less sure, for states deep in a bare slab's gap)"], "bonding": "shortest distance across 2.52 Å (Al–Cl, the film's atom first); contacts within 1.17 times their covalent radii and 0.7 Å of both atoms' shortest: Al–Cl 6.2 per nm² at 2.52 Å, As–Nd 6.2 per nm² at 3.53 Å", "structure": {"cell_A": [[4.031, 4.031, 0.0], [-4.031, 4.031, 0.0], [0.0, 0.0, 51.84]], "symbols": "Cl Nd O O Nd Cl Cl Nd O O Nd Cl Cl Nd O O Nd Cl Cl Nd O O Nd Cl Cl Nd O O Nd Cl Cl Nd O O Nd Cl Al As As Al Al As As Al Al As As Al Al As As Al Al As As Al Al As As Al Al As As Al", "substrate_atoms": 36, "positions_from_the_learned_potential_A": [[-2.02, 4.03, 6.8], [0.0, 2.02, 8.24], [-4.03, 4.03, 9.49], [-2.01, 6.05, 9.48], [-2.01, 4.03, 10.72], [0.0, 2.02, 12.12], [-2.02, 4.03, 13.85], [0.0, 2.02, 15.18], [0.0, 0.0, 16.36], [2.02, 2.02, 16.36], [-2.02, 4.03, 17.55], [0.0, 2.02, 18.88], [-2.02, 4.03, 20.61], [-0.01, 2.01, 21.98], [-4.03, 4.03, 23.24], [-2.01, 6.05, 23.26], [-2.01, 4.04, 24.47], [-0.19, 2.02, 25.83], [2.02, 4.03, 6.8], [0.0, 6.05, 8.24], [0.0, 4.03, 9.49], [-2.01, 2.02, 9.48], [2.02, 4.03, 10.72], [0.0, 6.05, 12.12], [2.02, 4.03, 13.85], [0.0, 6.05, 15.18], [0.0, 4.03, 16.36], [-2.02, 2.02, 16.36], [2.02, 4.03, 17.55], [0.0, 6.05, 18.88], [2.02, 4.03, 20.61], [0.01, 6.05, 21.98], [0.0, 4.03, 23.24], [-2.01, 2.01, 23.21], [2.02, 4.02, 24.47], [0.19, 6.05, 25.83], [0.0, 4.04, 44.86], [-2.29, 4.04, 45.03], [2.29, 4.04, 45.04], [2.01, 2.02, 43.57], [-2.01, 2.02, 43.57], [0.0, 2.03, 42.13], [-0.0, 6.03, 42.13], [-0.0, 4.03, 40.73], [-0.0, 0.0, 40.73], [-2.02, 4.03, 39.32], [2.02, 4.03, 39.32], [2.02, 2.02, 37.91], [-2.02, 2.02, 37.91], [-0.0, 2.02, 36.5], [-0.0, 6.05, 36.5], [-0.0, 4.03, 35.1], [-0.0, 0.0, 35.1], [-2.02, 4.03, 33.69], [2.02, 4.03, 33.69], [-2.01, 6.05, 32.27], [-2.02, 2.02, 32.29], [-0.01, 2.01, 30.88], [0.01, 6.05, 30.88], [-0.0, 4.03, 29.46], [4.03, 4.03, 29.46], [-2.02, 4.3, 28.03], [2.02, 3.76, 28.03], [-2.02, 2.02, 27.6]], "relaxed_positions_A": [[-2.02, 4.03, 6.8], [0.0, 2.02, 8.24], [-4.03, 4.03, 9.49], [-2.01, 6.05, 9.48], [-2.01, 4.03, 10.72], [0.0, 2.02, 12.12], [-2.02, 4.03, 13.85], [0.0, 2.02, 15.18], [0.0, 0.0, 16.36], [2.02, 2.02, 16.36], [-2.02, 4.03, 17.55], [0.0, 2.02, 18.88], [-2.02, 4.03, 20.61], [0.0, 2.02, 21.96], [-4.03, 4.03, 23.16], [-2.02, 6.05, 23.2], [-2.02, 4.03, 24.35], [-0.2, 2.02, 25.69], [2.02, 4.03, 6.8], [0.0, 6.05, 8.24], [0.0, 4.03, 9.49], [-2.01, 2.02, 9.48], [2.02, 4.03, 10.72], [0.0, 6.05, 12.12], [2.02, 4.03, 13.85], [0.0, 6.05, 15.18], [0.0, 4.03, 16.36], [-2.02, 2.02, 16.36], [2.02, 4.03, 17.55], [0.0, 6.05, 18.88], [2.02, 4.03, 20.61], [-0.0, 6.05, 21.96], [0.0, 4.03, 23.16], [-2.02, 2.02, 23.12], [2.02, 4.04, 24.35], [0.2, 6.05, 25.69], [0.0, 4.04, 44.73], [-2.29, 4.04, 44.9], [2.29, 4.04, 44.9], [2.01, 2.02, 43.44], [-2.01, 2.02, 43.44], [0.0, 2.03, 42.0], [0.0, 6.03, 42.0], [0.0, 4.03, 40.6], [0.0, 0.0, 40.6], [-2.02, 4.03, 39.19], [2.02, 4.03, 39.19], [2.02, 2.02, 37.78], [-2.02, 2.02, 37.78], [0.0, 2.02, 36.37], [0.0, 6.05, 36.37], [0.0, 4.03, 34.96], [0.0, 0.0, 34.96], [-2.02, 4.03, 33.55], [2.02, 4.03, 33.55], [-2.02, 6.05, 32.14], [-2.02, 2.02, 32.15], [-0.01, 2.02, 30.74], [0.01, 6.05, 30.74], [-0.0, 4.03, 29.31], [4.03, 4.03, 29.31], [-2.02, 4.3, 27.86], [2.01, 3.76, 27.86], [-2.02, 2.02, 27.44]], "largest_force_eV_per_A": 0.066}, "notes_on_the_results": {"warnings": ["AlAs's bare levels, and so the dipole, are those of its partly filled plane, and may be far from a real surface's. So may the line-up, where the crystals hardly bond.", "Alone, the slab of AlAs has rearranged, moving an atom of Al by 1.4 Å, much as in the joined cell. Its bare levels are that slab's, and the work is measured against it."]}, "run_times": ["structure search with the learned potential PET-MAD and D3 (64 atoms): 96 s on 16 vCPUs (AMD EPYC).", "r²SCAN+rVV10 potentials and edges of a bulk crystal in our DFT code, 2 runs (2 to 6 atoms): 4 to 5 s each on 16 vCPUs (AMD EPYC).", "HSE06 band edges of a bulk crystal in our DFT code (6 atoms): 30 s on 16 vCPUs (Intel Xeon).", "HSE06 band edges of a bulk crystal in our DFT code (2 atoms): 6 s on 16 vCPUs (AMD EPYC).", "r²SCAN+rVV10 relaxation of a slab in our DFT code, 5 runs (28 to 64 atoms): 45 to 276 s each on 16 vCPUs (Intel Xeon).", "r²SCAN+rVV10 single point of a slab in our DFT code, 5 runs (28 to 64 atoms): 15 to 73 s each on 16 vCPUs (Intel Xeon)."]}